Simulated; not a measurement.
{"formula": "NaAc(CO3)2", "space_group": "Pmc2_1", "property": "Bader charges", "method": {"name": "r²SCAN, with Bader's analysis of the density", "program": "our DFT code", "known_error": "In our tests on over 100 crystals, our DFT code's and VASP's mean charges of an element differed by 0.01 e in the median, and by about 0.3 e at most, in perchlorates, where our DFT code's match a calculation with all the electrons."}, "notes": ["A Bader charge is not an oxidation state: in a salt it's usually smaller, and in an alloy it also counts how the atoms share the space.", "Our own script averages the atoms' charges, and gives any maximum of the density on a bond between two like atoms of a non-metal or metalloid to those atoms.", "The values leave out spin–orbit coupling.", "The remaining notes are on the crystal's structure and ground state.", "The gap in r²SCAN is typically 20 to 30% too narrow, by our tests."], "values": {"mean_charges_e": {"Na": 0.9, "Ac": 2.41, "C": 2.35, "O": -1.34}, "mean_basin_volumes_Å3": {"Na": 8.6, "Ac": 20.4, "C": 3.4, "O": 15.2}}, "structure": {"cell": {"a": 5.26, "b": 6.571, "c": 7.381}, "sites": [["Na", "2a", 0, 0.0255, 0], ["Ac", "2b", 0.5, 0.3647, 0.2998], ["C", "2a", 0, 0.4662, 0.972], ["C", "2b", 0.5, 0.0891, 0.7174], ["O", "2a", 0, 0.3591, 0.3932], ["O", "2b", 0.5, 0.2667, 0.6422], ["O", "4c", 0.213, 0.3783, 0.0069], ["O", "4c", 0.2901, 0.0027, 0.2527]], "relaxed_in": "r²SCAN", "starting_structure": "a guess, made by putting other elements into another crystal's structure, and relaxing or resizing it with learned potentials"}, "ground_state": {"method": "r²SCAN", "program": "our DFT code", "energy_above_hull_meV_per_atom": 0, "magnetic_order": "none"}, "run_times": {"this_property": ["Our DFT code, r²SCAN single point with Bader charges (20 atoms, 160 k-points): 82 s on 4 vCPUs (Intel Xeon)."]}}